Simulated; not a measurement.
{"property": "nucleation of a metal on a surface: a small cluster, flat against heaped", "metal": "Pd", "atoms": 3, "substrate": "monolayer MoTe₂", "series": ["Pd clusters on monolayer MoTe₂, by the number of atoms", "Clusters of 3 atoms on monolayer MoTe₂, by the metal", "Clusters of 3 Pd atoms, by the substrate"], "slab": "It's one free-standing layer. Its cell has 48 atoms.", "method": "Plane-wave PAW DFT, with a dipole correction, a 2×2 k-mesh and 0.03 eV of Gaussian smearing, from which the energies are extrapolated to none. r²SCAN+rVV10 (cutoff 450 eV) chose the structures. PBEsol (420 eV) and rev-vdW-DF2 (420 eV) relaxed those again wherever they give a value, with no wider search. Each of these has its own lattice constant. In the DFT code each final energy had a search for lower electronic states with collinear spins, which doesn't try every magnetic order. There is no spin–orbit, zero-point or thermal term, and no vibrations were calculated. The free atom is in each method's lowest state, which needn't be the real atom's.", "search": "The learned potentials PET-MAD-S v1.6.0 and PET-OMat-S v1.0.0 (with D3) and a third one relaxed 370 random, grown and altered starts, and any that split or came within 4.3 Å of its periodic image was dropped. r²SCAN+rVV10 at 450 eV on a 1×1 k-mesh shifted off Γ began to relax 13 of their low structures, and went on with 8, of which 5 had the full settings. A potential also chose some of the relaxations' steps, but every structure here ends on DFT's own forces (at most 0.06 eV/Å, or 0.08 in the other relaxed methods).", "definitions": "A cluster is heaped if an atom sits on top of others, or stands over 1.2 Å above one and clearly further from the slab, so an upright one counts. Any other is called flat, and can be tilted, puckered or even three-dimensional. Either may be a saddle. One under which a bond of the slab has parted counts apart, as reacted. Reactions, alloying and defects weren't searched for. But for their difference, the energies are of the lower of flat and heaped, and a positive binding is a gain.", "known_errors": "This method missed our own marks against measurements. In r²SCAN+rVV10, dimers' binding on metals had a median error of 47% (0.09 eV; always guessing the measured median gives 34%), too strong in 6 of 14, with the right sign in 10 of 11 changes over 0.1 eV. Lone atoms' binding, nearly all on metals, had a median error of 26% (0.53 eV; always guessing the measured median gives 15%), too strong in 21 of 26, with the right sign in 48 of 62 changes over 0.1 eV. Whether the flat cluster of six is the lower gave the observed wetting in 50 of 59 pairs, and wrongly said 'wets' in 9 and 'does not wet' in 0, while guessing that metals alone are wetted gets 50. No nitride, silica or passivated face was among these. A search of twice the effort from another seed, on 25 random pairs of this sort, ended over 0.1 eV lower for 8 of 129 structures and as much higher for 1 (by at most 1.2 eV, or 11% of that one's binding against free atoms). It found 6 forms that the first hadn't, and missed 3. With a denser mesh (and a metal one layer thicker) or a wider sheet, the binding per atom of 12 clusters of four against free atoms moved by at most 0.09 eV (2%). Heaped less flat moved by at most 0.11 eV (10% of its mean size), but for one case whose new search missed the lowest heap, by 2.0 eV.", "doubts": ["Bulk Pd is magnetic in r²SCAN+rVV10, which the real metal isn't.", "Some of these results are doubtful; see the notes after them."], "energies_eV": {"binding per atom, against lone adatoms": {"r²SCAN+rVV10": 0.11, "PBEsol": 0.13, "rev-vdW-DF2": 0.14}, "binding of the last atom, against a lone adatom": {"r²SCAN+rVV10": 0.52, "PBEsol": 0.59, "rev-vdW-DF2": 0.54}, "energy per atom over the bulk metal": {"r²SCAN+rVV10": 1.46, "PBEsol": 1.36, "rev-vdW-DF2": 1.37}, "binding per atom, against free atoms": {"r²SCAN+rVV10": 2.98, "PBEsol": 3.09, "rev-vdW-DF2": 2.66}}, "agreement_on_the_sign": {"binding per atom, against lone adatoms": "all 3 methods agree"}, "reacted_over_the_lowest_intact_in_r²SCAN+rVV10_eV": -0.5, "structures_in_r²SCAN+rVV10": {"surface_cell_ang": [[14.16, 0.0], [7.08, 12.26]], "flat": {"shape": "planar", "raised_atoms": 0, "distances_between_neighbours_ang": [2.91, 2.91, 2.91], "each_atom's_nearest_in_the_slab_ang": ["Te 2.51, Te 2.72, Te 2.72", "Te 2.51, Te 2.72, Te 2.72", "Te 2.51, Te 2.72, Te 2.72"], "heights_over_the_clean_slab's_highest_atom_but_H_ang": [1.54, 1.54, 1.54], "largest_move_of_a_slab_atom_but_H_ang": 0.33, "bader_charge_e": -0.47, "atoms'_Hirshfeld_moments_muB": [0.0, 0.0, 0.0], "moment_of_the_cell_muB": 0.0, "highest_filled_and_lowest_empty_level_on_the_mesh_from_the_vacuum_eV": [-4.77, -3.86], "binding_within_the_cluster_lifted_off_and_frozen_eV": 3.13, "binding_of_that_frozen_cluster_to_the_slab_eV": 5.8, "distance_to_its_periodic_image_ang": 11.2, "atoms_from_its_middle_ang": ["Pd 0.00 1.68 0.00", "Pd -1.46 -0.84 0.00", "Pd 1.46 -0.84 0.00"], "nearest_slab_atoms_ang": ["Te 0.00 0.00 -1.87", "Te 1.79 3.08 -1.49", "Te 3.56 0.01 -1.49", "Te -1.79 3.08 -1.49", "Te 1.77 -3.09 -1.49", "Te -1.78 -3.09 -1.49", "Te -3.56 0.01 -1.49"]}, "heaped": {"shape": "planar", "raised_atoms": 1, "distances_between_neighbours_ang": [2.55, 2.55, 2.55], "each_atom's_nearest_in_the_slab_ang": ["Te 2.50", "Te 2.50", "Te 4.98"], "heights_over_the_clean_slab's_highest_atom_but_H_ang": [2.39, 2.39, 4.59], "largest_move_of_a_slab_atom_but_H_ang": 0.06, "bader_charge_e": -0.25, "atoms'_Hirshfeld_moments_muB": [-0.5, -0.5, -0.9], "moment_of_the_cell_muB": -2.0, "highest_filled_and_lowest_empty_level_on_the_mesh_from_the_vacuum_eV": [-4.84, -4.36], "binding_within_the_cluster_lifted_off_and_frozen_eV": 4.16, "binding_of_that_frozen_cluster_to_the_slab_eV": 2.62, "distance_to_its_periodic_image_ang": 11.6, "atoms_from_its_middle_ang": ["Pd -0.68 -1.08 -0.74", "Pd 0.60 1.13 -0.73", "Pd 0.08 -0.05 1.47"], "nearest_slab_atoms_ang": ["Te 0.85 1.55 -3.19", "Te -0.93 -1.52 -3.19"]}, "reacted": {"shape": "planar", "distances_between_neighbours_ang": [2.66, 2.66, 2.91], "each_atom's_nearest_in_the_slab_ang": ["Te 2.55, Te 2.58, Te 2.69", "Te 2.55, Te 2.58, Te 2.69", "Mo 2.54, Mo 2.73, Mo 2.73"], "heights_over_the_clean_slab's_highest_atom_but_H_ang": [1.39, 1.39, -0.25], "slab_bonds_parted": {"Mo–Te": 3}, "largest_move_of_a_slab_atom_but_H_ang": 2.82, "bader_charge_e": -0.63, "atoms'_Hirshfeld_moments_muB": [0.3, 0.3, 0.1], "moment_of_the_cell_muB": 2.0, "highest_filled_and_lowest_empty_level_on_the_mesh_from_the_vacuum_eV": [-4.96, -4.59], "distance_to_its_periodic_image_ang": 11.3, "atoms_from_its_middle_ang": ["Pd 1.16 -1.01 0.55", "Pd -0.29 1.51 0.55", "Pd -0.87 -0.50 -1.09"], "nearest_slab_atoms_ang": ["Mo -2.41 -1.39 -2.91", "Te -0.93 -0.54 1.92", "Te 3.16 -0.21 -0.88", "Te 1.40 2.84 -0.88", "Te -2.22 2.78 -0.84", "Te 1.30 -3.31 -0.84", "Mo 1.26 -1.25 -2.62", "Mo -0.46 1.72 -2.62", "Te -3.93 -0.29 -0.94", "Te -2.21 -3.26 -0.94", "Te -0.49 -0.28 -4.45"]}}, "lone_adatom": {"binding_against_the_free_atom_eV": {"r²SCAN+rVV10": 2.87, "PBEsol": 2.95, "rev-vdW-DF2": 2.52}, "in_r²SCAN+rVV10": {"each_atom's_nearest_in_the_slab_ang": ["Te 2.54, Te 2.54, Te 2.54"], "heights_over_the_clean_slab's_highest_atom_but_H_ang": [1.3], "largest_move_of_a_slab_atom_but_H_ang": 0.18, "bader_charge_e": -0.18, "atoms'_Hirshfeld_moments_muB": [0.0], "moment_of_the_cell_muB": 0.0, "highest_filled_and_lowest_empty_level_on_the_mesh_from_the_vacuum_eV": [-5.05, -3.69]}}, "free_atom's_unpaired_electrons": {"r²SCAN+rVV10": 0.0, "PBEsol": 0.0, "rev-vdW-DF2": 0.0, "HSE06+D3(BJ)": 0.0}, "bulk_metal_cohesive_energy_eV": {"r²SCAN+rVV10": 4.44, "PBEsol": 4.44, "rev-vdW-DF2": 4.02}, "clean_slab_in_r²SCAN+rVV10": {"band_edges_from_the_vacuum_on_a_3x3_mesh_through_Gamma_eV": [-5.07, -3.9]}, "other_runs": "Those of the lone adatom, the clean slab and the other references are in this pair's record of two atoms, and each smaller cluster's in its own.", "notes_on_the_results": {"doubts": ["With 3 Pd, a heaped structure that was about 1.2 eV lower on the rough settings didn't keep that form as it was relaxed further. So the heaped one that is left lies high, and the energies that would rest on it are left out.", "With 3 Pd a reacted structure lies lower in r²SCAN+rVV10, so the intact ones that the energies use are only metastable."]}, "run_times": ["relaxations with a learned potential, and not DFT, 3 runs (51 atoms): 1 to 24 s each on one shared H100.", "search for a cluster's structures on the learned potential PET-MAD-S v1.6.0 (51 atoms): 156 s on 8 vCPUs (Intel Xeon).", "search for a cluster's structures on the learned potential PET-OMat-S v1.0.0 (51 atoms): 158 s on 8 vCPUs (Intel Xeon).", "r²SCAN+rVV10 points of a first look at a cluster, in the DFT code, 5 runs (51 atoms): 12 to 15 s each on one H100.", "r²SCAN+rVV10 points of a first look at a cluster (first steps chosen on PET-MAD-S v1.6.0, corrected to them), in the DFT code, 4 runs (51 atoms): 18 to 20 s each on one H100.", "r²SCAN+rVV10 points of a first look at a cluster (first steps chosen on PET-OMat-S v1.0.0, corrected to them), in the DFT code, 4 runs (51 atoms): 17 to 23 s each on one H100.", "r²SCAN+rVV10 points that relax a cluster (first steps chosen on PET-MAD-S v1.6.0, corrected to them), in the DFT code, 2 runs (51 atoms): 19 to 28 s each on one H100.", "r²SCAN+rVV10 points that relax a cluster (first steps chosen on PET-OMat-S v1.0.0, corrected to them), in the DFT code, 3 runs (51 atoms): 15 to 38 s each on one H100.", "r²SCAN+rVV10 points that relax a cluster, with the search for lower states (first steps chosen on PET-OMat-S v1.0.0, corrected to them), in the DFT code, 3 runs (51 atoms): 41 to 93 s each on one H100.", "r²SCAN+rVV10 points that relax a cluster, with the search for lower states, in the DFT code, 2 runs (51 atoms): 24 to 28 s each on one H100.", "PBEsol points that relax a cluster, with the search for lower states (first steps chosen on PET-OMat-S v1.0.0, corrected to them), in the DFT code (51 atoms): 23 s on one H100.", "rev-vdW-DF2 points that relax a cluster, with the search for lower states (first steps chosen on PET-OMat-S v1.0.0, corrected to them), in the DFT code (51 atoms): 30 s on one H100.", "r²SCAN+rVV10 single points of a cluster lifted off its slab, with the search for lower states, in the DFT code, 2 runs (3 atoms): 19 to 23 s each on one H100.", "PBEsol points that relax a cluster, with the search for lower states, in the DFT code (51 atoms): 28 s on one H100.", "rev-vdW-DF2 points that relax a cluster, with the search for lower states, in the DFT code (51 atoms): 22 s on one H100."]}